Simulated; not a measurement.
{"formula": "La2MnN3", "space_group": "Immm", "property": "band gap", "method": {"name": "HSE06, without phonons or spin–orbit coupling", "program": "dft", "known_error": "In our tests on 44 magnetic insulators of 3d metals, HSE06 missed the measured gap, mostly an edge of absorption, by 0.7 eV on average, and was usually too wide."}, "notes": ["Whether the gap is direct is judged in the zone of the magnetic cell, which is twice as large as the crystal's primitive cell and folds its bands.", "HSE06 can hold up moments and open a false gap in a compound that is really a metal, as many with one d electron or a mixed valence are.", "The remaining notes are on the crystal's structure and ground state.", "r²SCAN can choose the wrong magnetic order, or give one to a crystal that really has none."], "caution": "The crystal's structure or ground state is in some doubt; see the notes after the results.", "structure": {"cell": {"a": 3.624, "b": 3.911, "c": 12.909}, "sites": [["La", "4i", 0, 0, 0.3507], ["Mn", "2a", 0, 0, 0], ["N", "2d", 0.5, 0, 0.5], ["N", "4i", 0, 0, 0.1571]], "relaxed_in": "r²SCAN", "starting_structure": "a guess, made by putting other elements into another crystal's structure, and relaxing or resizing it with learned potentials"}, "values": {"band_gap_eV": 0.74, "gap_type": "indirect", "least_direct_gap_eV": 0.94}, "ground_state": {"method": "r²SCAN", "program": "dft", "energy_above_hull_meV_per_atom": 0, "band_gap_eV": 0.17, "magnetic_order": "antiferromagnetic"}, "notes_on_the_results": {"notes": ["The remaining notes are on the crystal's structure and ground state.", "Learned potentials relaxed some other structures of this formula and put them higher, and DFT didn't calculate them, so one may still be lower.", "Calculated moments can open a gap as narrow as this crystal's in one that is really a metal, as r²SCAN's do in TaSe₂, though a real gap may also be wider."]}, "run_times": {"this_property": ["HSE06 single point with band energies, 3 runs (12 atoms, 36 k-points, spin-polarised): from 28 s (bands at 11 k-points) to 48 s (bands at 14 k-points) on 16 vCPUs (AMD EPYC), summing to 1.8 min.", "PBEsol+U single point, 2 runs (12 atoms, 20 k-points, spin-polarised): 10 to 11 s each on 4 vCPUs (AMD EPYC).", "PBEsol+U search for the lowest filling of the orbitals (12 atoms, 20 k-points, spin-polarised, light settings): 7 s on 4 vCPUs (AMD EPYC).", "HSE06 single point with band energies (12 atoms, 36 k-points, bands at 11 k-points, spin-polarised): 4.4 min on 16 vCPUs (AMD EPYC).", "Together these used 1.7 vCPU-hours."]}}